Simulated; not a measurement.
{"property": "how strain changes a point defect's energies", "host": "germanium", "formula": "Ge", "defect": "Ga on a site of Ge", "symbol": "Ga_Ge", "method": "Plane-wave PAW DFT, in a supercell of 256 sites with one k-point away from Γ, Gaussian smearing of 0.01 eV and no symmetry, at 0 K and without vibrations, dispersion or spin–orbit coupling. Each charge starts from its own lowest site, structure and spin, which a search of many sites, rebonded shapes and random moves had found in r²SCAN and HSE06, without strain and with an older build. HSE06 relaxed the atoms to 0.005 eV/Å without strain, and to 0.01 at each strain of the series. DD-r²SCAN and r²SCAN each moved the atoms again, without strain. Each method has its own lattice and elastic constants, and its cutoff's middle is 390 eV in HSE06, 450 eV in DD-r²SCAN and 450 eV in r²SCAN. DD-r²SCAN is a dielectric-dependent global hybrid on r²SCAN, whose 5.8% of exact exchange is the inverse of r²SCAN's optical permittivity. Each relaxed cell was searched for lower electronic states. A strained one starts from the unstrained structure and magnetic order, so another form may come lower under strain. Dipoles come from the stress less the perfect supercell's, averaged over the defect's own symmetry. Charged formation energies have Kumagai and Oba's correction, with r²SCAN's static permittivity and its slope in the strain. Their dipoles take the band edge's own slope, in place of the program's estimated offset.", "known_error": "Against measurements, and as a share of their mean size, HSE06 missed the volumes of 12 dopants in Si, Ge, GaAs and diamond by 20% on average, the pressure shifts of 16 levels in Si, Ge, GaAs and InP by 19%, and the traceless dipoles of 6 defects in Si and diamond by 26%, with every clear sign right. Most of those levels' shifts are largely the band's own. No other host was checked, and so no oxide or nitride.", "definitions": "Strain and stress are positive in tension. The conventional cell's a lies along x and its b in the plane of x and y, and tensors are listed as xx, yy, zz, yz, xz and xy. The elastic dipole is minus the formation energy's slope in the strain, with the atoms' chemical potentials fixed. The relaxation volume is that energy's slope in the pressure, where 1 Å³ is 6.24 meV/GPa. It's the crystal's change of volume at a fixed number of sites. An atom's listed neighbours are only its nearest, and may leave out bonds that are over about a tenth longer. A charged defect's values depend on where its electrons go, and have the Fermi level tied to the valence band's top unless they name the conduction band. Where a strain splits either edge, dipoles and slopes take its mean, while the series takes the highest valence state and the lowest conduction one. Germanium's gap and conduction edge are taken at L, as in the real crystal, though a method can put Γ lower. Under biaxial strain the crystal is a film on the named plane with a free face, and under uniaxial stress a bar along the named direction with free sides, both by linear elasticity.", "notes": ["In this host relaxation volumes, and the slopes that follow from them, depend on the supercell's size. In r²SCAN a larger supercell changed 9 of 13 tested states' relaxation volumes in this host by 12 to 36%."], "host_crystal": {"space_group": "Fd-3m", "a_b_c_Å": {"HSE06": [5.686, 5.686, 5.686], "DD-r²SCAN": [5.667, 5.667, 5.667], "r²SCAN": [5.676, 5.676, 5.676]}, "volume_per_atom_Å3": {"HSE06": 22.98, "DD-r²SCAN": 22.75, "r²SCAN": 22.86}, "bulk_modulus_GPa": {"HSE06": 72, "DD-r²SCAN": 74, "r²SCAN": 72}, "elastic_constants_in_HSE06_GPa": {"C11": 128, "C12": 44, "C44": 68}, "band_gap_eV": {"HSE06": 0.74, "DD-r²SCAN": 0.67, "r²SCAN": 0.43}, "gap_under_pressure_meV_per_GPa": {"HSE06": 50.6, "DD-r²SCAN": 48.3, "r²SCAN": 46.5}, "dipole_to_add_per_unit_charge_for_the_conduction_band_in_HSE06_eV": [3.7, 3.7, 3.7, 0.0, 0.0, 0.0]}, "states": [{"charge": -1, "net_spin_μB": 0, "structure_in_HSE06": {"point_group_within_0.04_Å": "-43m", "in_words": "One Ga has 4 Ge at 2.44 Å, and lies on a site of Ge, which in the perfect crystal has 4 neighbours at a mean 2.46 Å.", "nearest_atoms_Å": ["Ga 0.00 0.00 0.00", "Ge 1.41 -1.41 -1.41", "Ge -1.41 1.41 -1.41", "Ge -1.41 -1.41 1.41", "Ge 1.41 1.41 1.41"]}, "Bader_charges_and_volumes_in_HSE06": "Ga +0.41 e and 18.8 Å³", "elastic_dipole_eV": {"HSE06": [0.5, 0.5, 0.5, 0.0, 0.0, 0.0], "DD-r²SCAN": [0.3, 0.3, 0.3, 0.0, 0.0, 0.0], "r²SCAN": [0.2, 0.2, 0.2, 0.0, 0.0, 0.0]}, "relaxation_volume_Å3": {"HSE06": 1.2, "DD-r²SCAN": 0.6, "r²SCAN": 0.4}, "relaxation_volume_with_the_Fermi_level_at_the_conduction_band_Å3": {"HSE06": -6.9, "DD-r²SCAN": -7.1, "r²SCAN": -7.0}, "slopes_of_the_formation_energy": {"meV_per_%_of_biaxial_strain": {"(0 0 1)": {"HSE06": -7, "DD-r²SCAN": -4, "r²SCAN": -2}}, "meV_per_%_of_strain_under_uniaxial_stress": {"[1 1 0]": {"HSE06": -3, "DD-r²SCAN": -2, "r²SCAN": -1}}}}], "agreement_of_the_methods": "Each of the defect's volumes and slopes has 3 methods. Of the 2 that aren't close to zero, they agree on every sign, and their range is a median 33% of the largest size.", "series_in_HSE06": {"hydrostatic_pressure": {"volume_change_%": [-1.5, 0.0, 1.5], "pressure_GPa": [1.13, 0.0, -1.04], "band_gap_eV": [0.796, 0.74, 0.686], "charge_-1": {"change_in_formation_energy_meV": [8, 0, -9], "mean_distance_from_Ga_to_its_4_nearest_Ge_Å": [2.428, 2.44, 2.452]}}, "biaxial_strain_on_(0 0 1)": {"strain_%": [-2.0, -1.0, 0.0, 1.0, 2.0], "stress_GPa": [-3.05, -1.47, 0.0, 1.36, 2.62], "volume_change_per_unit_strain": 1.3, "band_gap_eV": [0.715, 0.735, 0.74, 0.598, 0.45], "rise_of_the_valence_top_beyond_its_mean_slope_meV": [101, 48, 0, 91, 179], "what_spin–orbit_coupling_would_add_to_that_rise_meV": [1, 0, 0, -35, -54], "charge_-1": {"change_in_formation_energy_meV": [-90, -42, 0, -98, -195], "mean_distance_from_Ga_to_its_4_nearest_Ge_Å": [2.418, 2.429, 2.44, 2.45, 2.462]}}, "uniaxial_stress_along_[1 1 0]": {"strain_%": [-1.0, 0.0, 1.0], "stress_GPa": [-1.42, 0.0, 1.35], "volume_change_per_unit_strain": 0.64, "band_gap_eV": [0.639, 0.74, 0.616], "rise_of_the_valence_top_beyond_its_mean_slope_meV": [68, 0, 44], "what_spin–orbit_coupling_would_add_to_that_rise_meV": [-27, 0, -12], "charge_-1": {"change_in_formation_energy_meV": [-65, 0, -47], "mean_distance_from_Ga_to_its_4_nearest_Ge_Å": [2.434, 2.44, 2.445]}}}, "run_times": ["HSE06 relaxation and search for lower states of the perfect supercell, in the DFT code (256 atoms): 84 s on one H200.", "HSE06 relaxation and search for lower states, in the DFT code (256 atoms): 86 s on one H200.", "HSE06 relaxations and searches for lower states under strain of the perfect supercell, in the DFT code, 3 runs (256 atoms): 146 to 266 s each on one H200.", "HSE06 relaxations and searches for lower states under strain, in the DFT code (256 atoms): 585 s on one H200.", "DD-r²SCAN relaxation and search for lower states of the perfect supercell, in the DFT code (256 atoms): 108 s on one H200.", "DD-r²SCAN relaxation and search for lower states, in the DFT code (256 atoms): 104 s on one H200.", "r²SCAN relaxation and search for lower states of the perfect supercell, in the DFT code (256 atoms): 252 s on 32 vCPUs (AMD EPYC).", "r²SCAN relaxation and search for lower states, in the DFT code (256 atoms): 554 s on 32 vCPUs (Intel Xeon)."]}